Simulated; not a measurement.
{"material": "P6₃22 Ni₃N(10-11) on R-3m LaCuO₂(11-20)", "family": "metals on semiconductors and insulators", "design": {"substrate": "LaCuO2", "film": "Ni3N", "fit": 1}, "method": "One abrupt interface between two stoichiometric slabs in vacuum, at 0 K, with the film strained to the substrate. Indices are on the axes of each space group's standard setting. Each crystal was relaxed beforehand in r²SCAN+rVV10 in VASP. The learned potential PET-MAD ranked its faces and endings, and with D3 chose the arrangement, and but for magnetic metals and some other magnets set the film's thinning and inner displacements and each slab's far face, which DFT holds as they are. r²SCAN+rVV10 in our DFT code (PAW, 480 eV, dipole correction) relaxed up to 6 Å on each side of the interface, and the same atoms of each slab alone, for up to three pairs of endings. The values are those of the pair with the highest work of separation less the cost of its two cuts, which is the potential's less what the bare slabs gain in DFT. Band edges are those of the unstrained bulk crystals in HSE06, plus any spin–orbit shift from r²SCAN in VASP, lined up by the atoms' potentials in each slab's middle, and followed to the interface along any field there.", "check_against_measurements": {"summary": "The barriers were compared with published measurements on 249 pairs, whatever face was measured and with a pair's two barriers related by its measured gap, and were 0.45 eV off for electrons and 0.53 for holes (root mean square), with the largest misses on wide gaps. Their differences between two substrates under one metal beat predicting none, though for electrons only narrowly without the gaps of over 5 eV, but those between two metals on one substrate didn't: they were 0.44 eV off against 0.38, though 70% of those measured at 0.2 eV or more had the right sign. The works were compared with those of 62 pairs, mostly from liquid drops on ceramics or glass and then raised by 28% (the median by which the solid metals' calculated surface energies exceed their liquids' measured surface tensions), and were 0.76 J/m² too high on average, most of all on nitrides, SiC and diamond, and their differences were worse than predicting none (1.04 against 0.54 J/m²). The dipole is unchecked. Where two metals' barriers were calculated to differ by 0.65 eV or more, the measured difference was typically a third of that, so a ranking of metals is the calculation's, and may not hold in real contacts. The 25 electron barriers that were calculated at 0.6 eV or less, with 1.5 eV or more for holes, were 0.5 eV too low on average. About a fifth of the library was added after this comparison: most of its magnets, ordered alloys and semimetals, every crystal of over 24 atoms, and those with Pr, Nd or a noble gas. Eleven electron barriers with those metals, seven of them Cr's, were then 0.77 eV off, or 0.43 without Cr on BN, which was 2.2 eV too low. Three more were stopped unfinished.", "properties": {"electron barrier": {"bar": "missed, with an error in a change of substrate of 0.63 eV, against a bar of 0.40 and 1.31 for predicting no change", "least_change_taken_as_resolved": "0.65 eV"}, "hole barrier": {"bar": "missed, with an error in a change of substrate of 0.80 eV, against a bar of 0.40 and 1.71 for predicting no change", "least_change_taken_as_resolved": "0.8 eV"}}, "failed": {"a barrier's change between two metals on one substrate": "an error of 0.44 eV, against a bar of 0.40 and 0.38 for predicting no change", "work of separation": "an error in a change of 1.04 J/m², against a bar of 0.45 and 0.54 for predicting no change"}}, "known_limit": "Against measurements of liquid metals on crystals with a gap, this method's works of separation did worse than predicting no change. They are those of ideal, clean faces, and can be many times the measured ones, above all on diamond, SiC and nitrides. Our DFT code often warns that a k-mesh, which is shifted off Γ, lacks the crystal's symmetry. For 107 bulk crystals with that warning, the HSE06 gaps were within 0.1 eV of VASP's. Its effect on the slabs is untested.", "warnings": ["Nothing tests how far the two crystals would react in time, or whether this interface could be grown. Other faces, endings or oxygen contents can give very different values."], "caution": "Some of these results are doubtful; see the notes after them.", "substrate": {"formula": "LaCuO2", "space_group": "R-3m", "lattice_lengths_A": [3.832, 3.832, 16.906], "face": "(11-20)", "cells_in_the_ending": 1, "outer_planes_before_relaxing": "LaCuO₂, LaCuO₂ at 1.9 Å", "on_the_relaxed_bare_face": "each element's outermost atom lies at a depth of 0.0 Å for La, 0.1 Å for O and 0.1 Å for Cu", "hse06_gap_eV": 3.82, "r2scan_rvv10_gap_without_spin_orbit_coupling_eV": 2.72, "spin_orbit_coupling_included": true, "bare_ionisation_energy_eV": 4.74, "bare_electron_affinity_eV": 0.92}, "film": {"formula": "Ni3N", "space_group": "P6_322", "lattice_lengths_A": [4.57, 4.57, 4.228], "face": "(10-11)", "cells_in_the_ending": 1, "outer_planes_before_relaxing": "Ni, Ni at 0.5 Å, Ni at 1.0 Å, NiN at 1.6 Å", "on_the_relaxed_bare_face": "each element's outermost atom lies at a depth of 0.0 Å for Ni and 1.5 Å for N", "note": "The lattice lengths are the unstrained crystal's, and the bare levels the strained film's.", "bare_work_function_eV": 4.47}, "fit": "3 cells of Ni₃N(10-11) on 2 of LaCuO₂(11-20), with [11-2-3] along [1-10-1], in 74.8 Å² and 176 atoms; the film is strained by −2.7% and −3.2% in the plane and +3.0% along its normal", "values": {"electron_barrier_eV": 1.75, "hole_barrier_eV": 2.07, "work_of_separation_J_per_m2": 1.78, "shortest_distance_across_A": 1.88, "interface_dipole_eV": 1.8}, "standard_errors": {}, "definitions": {"electron_barrier_eV": "The substrate's conduction edge less the Fermi level.", "hole_barrier_eV": "The Fermi level less the substrate's valence edge.", "work_of_separation_J_per_m2": "The energy to part the interface into two relaxed slabs, with the film still strained.", "shortest_distance_across_A": "The shortest distance between an atom of the substrate and one of the film.", "interface_dipole_eV": "How far joining raises the film's levels against the substrate's, from where a common vacuum level puts them."}, "search": ["the learned potential PET-MAD, with D3's dispersion, relaxed 30 placings of 3 pairs of endings, and has a work of separation of 1.82 J/m² for this one", "LaCuO₂ ends, before relaxing and in one cell of its face, in LaCuO₂, LaCuO₂ at 1.9 Å", "Ni₃N ends, before relaxing and in one cell of its face, in Ni, Ni at 0.5 Å, Ni at 1.0 Å, NiN at 1.6 Å", "Ni₃N is chiral, and the search may have laid it in either hand"], "other_endings": ["in the same DFT with Ni₃N ending in Ni, Ni at 0.5 Å, NiN at 1.1 Å, NiN at 1.6 Å, which ranks 0.19 J/m² behind: electron barrier 1.82 eV, hole barrier 1.99 eV, dipole +1.71 eV and work of separation 1.48 J/m², with a bare work function of 4.46 eV for Ni₃N and Ni–O nearest across (its joined cell's furthest atom, of O, moved 0.72 Å)", "in the same DFT with Ni₃N ending in Ni, NiN at 0.6 Å, NiN at 1.1 Å, Ni at 1.4 Å, which ranks 0.48 J/m² behind: electron barrier 1.94 eV, hole barrier 1.87 eV, dipole +1.73 eV and work of separation 1.19 J/m², with a bare work function of 4.60 eV for Ni₃N and Ni–O nearest across (its joined cell's furthest atom, of O, moved 0.64 Å)"], "bonding": "shortest distance across 1.88 Å (Ni–O, the film's atom first); contacts within 1.17 times their covalent radii and 0.7 Å of both atoms' shortest: Ni–O 6.7 per nm² at 1.88–1.94 Å, Ni–Cu 8.0 per nm² at 2.36–2.65 Å, Ni–La 6.7 per nm² at 2.74–3.42 Å", "structure": {"cell_A": [[6.054, 0.0, 0.0], [1.203, 12.356, 0.0], [0.0, 0.0, 43.2]], "symbols": "La Cu O O La Cu O O La Cu O O La Cu O O La Cu O O La Cu O O La Cu O O La Cu O O La Cu O O La Cu O O La Cu O O La Cu O O La Cu O O La Cu O O La Cu O O La Cu O O La Cu O O La Cu O O La Cu O O La Cu O O Ni N Ni N Ni Ni Ni Ni Ni N Ni N Ni Ni Ni Ni Ni N Ni N Ni Ni Ni Ni Ni N Ni N Ni Ni Ni Ni Ni N Ni N Ni Ni Ni Ni Ni N Ni N Ni Ni Ni Ni Ni N Ni N Ni Ni Ni Ni Ni N Ni N Ni Ni Ni Ni Ni N Ni N Ni Ni Ni Ni Ni N Ni N Ni Ni Ni Ni Ni N Ni N Ni Ni Ni Ni Ni N Ni N Ni Ni Ni Ni", "substrate_atoms": 80, "positions_from_the_learned_potential_A": [[4.85, 3.09, 6.86], [6.65, 6.18, 7.01], [4.59, 0.85, 6.95], [5.08, 5.32, 6.95], [3.62, 6.17, 8.61], [1.82, 3.08, 8.68], [3.5, 3.69, 8.65], [6.18, 2.48, 8.66], [4.84, 3.09, 10.61], [6.65, 6.18, 10.58], [4.71, 0.66, 10.59], [4.97, 5.52, 10.58], [3.63, 6.18, 12.49], [1.81, 3.09, 12.49], [3.49, 3.75, 12.49], [6.19, 2.43, 12.49], [4.84, 3.09, 14.41], [0.6, 6.18, 14.41], [4.7, 0.66, 14.41], [4.98, 5.52, 14.41], [3.63, 6.18, 16.33], [1.81, 3.09, 16.33], [3.49, 3.75, 16.33], [6.19, 2.43, 16.33], [4.84, 3.09, 18.24], [0.6, 6.18, 18.24], [4.7, 0.66, 18.24], [4.98, 5.52, 18.24], [3.61, 6.23, 20.16], [2.0, 3.01, 20.16], [3.63, 3.78, 20.22], [0.32, 2.38, 19.99], [5.26, 3.22, 21.94], [6.59, 6.39, 22.53], [4.48, 0.82, 21.8], [4.98, 5.63, 22.1], [6.71, 12.34, 23.74], [2.29, 2.62, 23.28], [3.81, 3.45, 23.8], [0.6, 2.0, 23.42], [2.42, 9.27, 6.86], [4.22, 12.35, 7.01], [2.17, 7.03, 6.95], [2.66, 11.5, 6.95], [7.25, 12.35, 8.61], [5.44, 9.26, 8.68], [1.08, 9.87, 8.65], [3.76, 8.66, 8.66], [2.42, 9.27, 10.61], [3.02, 0.0, 10.58], [2.28, 6.84, 10.59], [2.55, 11.69, 10.58], [1.2, 12.36, 12.49], [5.44, 9.27, 12.49], [1.06, 9.92, 12.49], [3.77, 8.61, 12.49], [2.42, 9.27, 14.41], [4.23, 12.36, 14.41], [2.28, 6.84, 14.41], [2.56, 11.7, 14.41], [1.2, 12.36, 16.33], [5.44, 9.27, 16.33], [1.06, 9.92, 16.33], [3.77, 8.61, 16.33], [2.42, 9.27, 18.24], [4.23, 12.36, 18.24], [2.28, 6.84, 18.24], [2.56, 11.7, 18.24], [7.21, 12.3, 20.1], [5.46, 9.25, 20.17], [1.09, 9.88, 20.19], [3.76, 8.63, 20.2], [2.47, 9.32, 22.24], [2.78, 0.22, 21.96], [2.27, 6.83, 22.13], [2.37, 11.74, 22.1], [3.46, 5.83, 23.88], [6.26, 8.23, 24.32], [6.81, 10.01, 23.83], [3.83, 8.77, 24.15], [4.4, 5.11, 36.34], [4.53, 9.05, 36.23], [6.27, 9.02, 35.97], [3.06, 6.18, 35.8], [4.35, 7.44, 35.51], [1.83, 7.3, 35.02], [4.34, 9.85, 34.55], [3.45, 5.58, 34.02], [5.93, 8.05, 33.59], [1.68, 8.02, 33.3], [3.49, 7.86, 33.04], [4.71, 9.2, 32.81], [5.99, 10.47, 32.52], [5.06, 6.18, 32.06], [3.14, 4.63, 31.57], [5.11, 8.58, 31.09], [3.13, 6.96, 30.65], [4.93, 6.91, 30.34], [5.12, 10.9, 30.09], [1.91, 8.11, 29.89], [3.2, 9.37, 29.56], [6.7, 9.23, 29.16], [4.75, 7.64, 28.63], [2.34, 7.46, 28.23], [4.78, 10.0, 27.67], [6.63, 9.94, 27.42], [3.9, 5.63, 27.06], [5.14, 6.94, 26.9], [6.4, 8.23, 26.83], [4.1, 8.01, 25.87], [6.49, 10.38, 25.67], [5.87, 6.16, 25.39], [2.78, 9.23, 36.34], [1.71, 0.82, 36.23], [3.45, 0.78, 35.97], [1.44, 10.3, 35.8], [2.74, 11.56, 35.51], [6.26, 11.42, 35.02], [1.52, 1.61, 34.55], [1.84, 9.7, 34.02], [4.31, 12.17, 33.59], [6.12, 12.14, 33.3], [1.87, 11.98, 33.04], [1.89, 0.97, 32.81], [3.17, 2.23, 32.52], [3.44, 10.3, 32.06], [1.52, 8.74, 31.57], [2.29, 0.34, 31.09], [1.51, 11.11, 30.61], [3.31, 11.05, 30.32], [2.31, 2.61, 30.07], [6.32, 12.25, 29.82], [0.38, 1.12, 29.53], [3.88, 0.98, 29.0], [3.19, 11.73, 28.59], [6.72, 11.63, 28.1], [1.93, 1.72, 27.61], [3.7, 1.75, 27.12], [2.39, 9.66, 27.09], [3.55, 11.08, 26.74], [3.61, 0.03, 26.46], [2.21, 12.19, 26.28], [3.63, 2.66, 25.54], [3.99, 10.31, 25.19], [6.01, 0.99, 36.34], [6.15, 4.93, 36.23], [1.83, 4.9, 35.97], [4.68, 2.06, 35.8], [5.97, 3.32, 35.51], [3.44, 3.18, 35.02], [5.96, 5.73, 34.55], [5.07, 1.47, 34.02], [1.49, 3.93, 33.59], [3.3, 3.9, 33.3], [5.1, 3.75, 33.04], [6.33, 5.08, 32.81], [1.56, 6.35, 32.52], [0.62, 2.06, 32.06], [4.76, 0.51, 31.57], [0.67, 4.46, 31.09], [4.75, 2.82, 30.62], [0.5, 2.79, 30.34], [0.68, 6.76, 30.12], [3.51, 3.96, 29.85], [4.79, 5.23, 29.59], [2.26, 5.07, 29.12], [6.39, 3.49, 28.63], [3.87, 3.34, 28.12], [6.37, 5.82, 27.78], [2.12, 5.82, 27.39], [5.51, 1.54, 27.07], [0.72, 2.9, 26.86], [1.9, 4.27, 26.49], [5.46, 3.98, 26.26], [1.98, 6.87, 25.89], [0.93, 2.21, 25.23]], "relaxed_positions_A": [[4.85, 3.09, 6.86], [6.65, 6.18, 7.01], [4.59, 0.85, 6.95], [5.08, 5.32, 6.95], [3.62, 6.17, 8.61], [1.82, 3.08, 8.68], [3.5, 3.69, 8.65], [6.18, 2.48, 8.66], [4.84, 3.09, 10.61], [6.65, 6.18, 10.58], [4.71, 0.66, 10.59], [4.97, 5.52, 10.58], [3.63, 6.18, 12.49], [1.81, 3.09, 12.49], [3.49, 3.75, 12.49], [6.19, 2.43, 12.49], [4.84, 3.09, 14.41], [0.6, 6.18, 14.41], [4.7, 0.66, 14.41], [4.98, 5.52, 14.41], [3.63, 6.18, 16.33], [1.81, 3.09, 16.33], [3.49, 3.75, 16.33], [6.19, 2.43, 16.33], [4.84, 3.09, 18.24], [0.6, 6.18, 18.24], [4.7, 0.66, 18.24], [4.98, 5.52, 18.24], [3.62, 6.22, 20.16], [1.99, 3.02, 20.2], [3.63, 3.76, 20.23], [0.31, 2.39, 20.03], [5.22, 3.19, 21.99], [6.57, 6.4, 22.43], [4.5, 0.83, 21.86], [4.95, 5.62, 22.12], [6.78, 12.3, 23.76], [2.3, 2.66, 23.38], [3.82, 3.48, 23.92], [0.63, 2.0, 23.47], [2.42, 9.27, 6.86], [4.22, 12.35, 7.01], [2.17, 7.03, 6.95], [2.66, 11.5, 6.95], [7.25, 12.35, 8.61], [5.44, 9.26, 8.68], [1.08, 9.87, 8.65], [3.76, 8.66, 8.66], [2.42, 9.27, 10.61], [3.02, 0.0, 10.58], [2.28, 6.84, 10.59], [2.55, 11.69, 10.58], [1.2, 12.36, 12.49], [5.44, 9.27, 12.49], [1.06, 9.92, 12.49], [3.77, 8.61, 12.49], [2.42, 9.27, 14.41], [4.23, 12.36, 14.41], [2.28, 6.84, 14.41], [2.56, 11.7, 14.41], [1.2, 12.36, 16.33], [5.44, 9.27, 16.33], [1.06, 9.92, 16.33], [3.77, 8.61, 16.33], [2.42, 9.27, 18.24], [4.23, 12.36, 18.24], [2.28, 6.84, 18.24], [2.56, 11.7, 18.24], [7.21, 12.31, 20.11], [5.47, 9.24, 20.18], [1.09, 9.88, 20.19], [3.78, 8.63, 20.2], [2.48, 9.33, 22.24], [2.8, 0.22, 21.99], [2.26, 6.84, 22.09], [2.4, 11.74, 22.1], [3.44, 5.87, 23.87], [6.4, 8.15, 24.38], [6.79, 9.96, 23.84], [3.74, 8.73, 24.17], [4.41, 5.09, 36.45], [4.55, 9.03, 36.34], [6.28, 9.0, 36.08], [3.07, 6.16, 35.91], [4.36, 7.42, 35.62], [1.84, 7.28, 35.13], [4.35, 9.83, 34.66], [3.47, 5.56, 34.13], [5.94, 8.03, 33.7], [1.69, 7.99, 33.41], [3.5, 7.84, 33.15], [4.72, 9.18, 32.93], [6.0, 10.45, 32.63], [5.07, 6.16, 32.17], [3.15, 4.6, 31.68], [5.12, 8.56, 31.2], [3.15, 6.95, 30.74], [4.94, 6.89, 30.44], [5.13, 10.88, 30.19], [1.92, 8.1, 30.0], [3.21, 9.36, 29.66], [6.73, 9.22, 29.24], [4.78, 7.64, 28.73], [2.34, 7.44, 28.34], [4.8, 10.02, 27.75], [6.63, 9.94, 27.48], [3.9, 5.62, 27.2], [5.12, 6.93, 26.99], [6.41, 8.2, 26.93], [4.18, 7.96, 25.86], [6.48, 10.31, 25.73], [5.85, 6.14, 25.5], [2.79, 9.21, 36.45], [1.73, 0.79, 36.34], [3.46, 0.76, 36.08], [1.45, 10.28, 35.91], [2.75, 11.54, 35.62], [6.28, 11.39, 35.13], [1.53, 1.59, 34.66], [1.85, 9.68, 34.13], [4.32, 12.15, 33.7], [6.13, 12.11, 33.41], [1.88, 11.96, 33.15], [1.9, 0.94, 32.93], [3.18, 2.21, 32.63], [3.46, 10.28, 32.17], [1.53, 8.72, 31.68], [2.3, 0.32, 31.2], [1.52, 11.1, 30.71], [3.32, 11.03, 30.42], [2.31, 2.58, 30.17], [6.32, 12.23, 29.93], [0.39, 1.1, 29.63], [3.89, 0.95, 29.09], [3.19, 11.73, 28.69], [6.75, 11.6, 28.2], [1.94, 1.69, 27.67], [3.71, 1.71, 27.22], [2.39, 9.62, 27.18], [3.56, 11.03, 26.79], [3.6, -0.01, 26.55], [2.22, 12.13, 26.36], [3.61, 2.65, 25.66], [3.92, 10.25, 25.25], [6.03, 0.97, 36.45], [6.16, 4.91, 36.34], [1.84, 4.88, 36.08], [4.69, 2.04, 35.91], [5.98, 3.3, 35.62], [3.46, 3.16, 35.13], [5.97, 5.71, 34.66], [5.08, 1.44, 34.13], [1.5, 3.91, 33.7], [3.31, 3.88, 33.41], [5.12, 3.72, 33.15], [6.34, 5.06, 32.93], [1.57, 6.33, 32.63], [0.64, 2.04, 32.17], [4.77, 0.48, 31.68], [0.68, 4.44, 31.2], [4.76, 2.8, 30.71], [0.51, 2.76, 30.44], [0.69, 6.74, 30.22], [3.52, 3.93, 29.95], [4.8, 5.21, 29.7], [2.28, 5.06, 29.22], [6.4, 3.48, 28.73], [3.87, 3.32, 28.21], [6.37, 5.8, 27.89], [2.12, 5.81, 27.49], [5.51, 1.49, 27.15], [0.7, 2.85, 26.94], [1.92, 4.19, 26.68], [5.46, 3.96, 26.41], [1.98, 6.83, 25.99], [0.94, 2.21, 25.31]], "largest_force_eV_per_A": 0.02}, "notes_on_the_results": {"warnings": ["The joined cell has rearranged, moving an atom of Cu in LaCuO₂ by 1.5 Å, and another search could end elsewhere.", "The crystals have begun to react or mix, and the values include that. These atoms have lost at least half of their shortest bonds to their own crystal, and are bonded to the other: 1 Cu of LaCuO₂ (from O to Ni) and 1 O of LaCuO₂ (from Cu to Ni)."]}, "run_times": ["structure search with the learned potential PET-MAD and D3 (176 atoms): 404 s on 16 vCPUs (AMD EPYC).", "r²SCAN+rVV10 potentials and edges of a bulk crystal in our DFT code (4 atoms): 9 s on 16 vCPUs (Intel Xeon).", "HSE06 band edges of a bulk crystal in our DFT code (4 atoms): 7 s on 16 vCPUs (AMD EPYC).", "r²SCAN+rVV10 relaxation of a slab in our DFT code, 7 runs (80 to 176 atoms): 133 to 3,114 s each on 16 vCPUs (AMD EPYC, Intel Xeon).", "r²SCAN+rVV10 single point of a slab in our DFT code, 3 runs (176 atoms): 317 to 656 s each on 60 vCPUs (AMD EPYC, Intel Xeon).", "r²SCAN+rVV10 single point of a slab in our DFT code, 4 runs (80 to 96 atoms): 228 to 338 s each on 16 vCPUs (Intel Xeon)."]}